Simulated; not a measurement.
{"subject": "Diffusion of Mg along the (10-12)[1-210] symmetric tilt boundary of Ru (hcp)", "series": ["Solutes and the host's own atoms diffusing along the (10-12)[1-210] symmetric tilt boundary of Ru (hcp), in which the moving element changes", "Diffusion of Mg along grain boundaries of Ru (hcp), in which the boundary changes", "Diffusion of Mg along the (10-12)[1-210] symmetric tilt boundary of metals, in which the host changes"], "method": "Plane-wave PAW r²SCAN, at a cutoff of 450 eV, with no spin–orbit coupling, zero-point energy, tunnelling or entropy. The periodic cell has 128 sites and one defect, 8.3 Å from its images. Its size is fixed, as are the atoms at its second boundary, 12.7 Å away. The perfect crystal's cell has 96 sites, and meshes that are about as dense. A learned potential proposed the defect's forms and the hops between them, some of several atoms at once, within about 4.5 Å of the boundary. An optimiser of ours then relaxed on r²SCAN's forces the forms that might be lowest, and the forms and saddles of the lowest routes, aiming at 0.03 eV/Å, on 6 k-points and with a Gaussian smearing of 0.25 eV. Those runs had no spin. It passed by those of the host's hops that the potential, corrected by the case's DFT results, put about 0.3 eV or more under their route's top. For some lesser hop it found only a path that stays under the route's top, and no saddle. Hops in which atoms pass from site to site in a ring round the cell were left out. Each relaxed hop was traced from end to end, in steps that move no atom by more than about 1 Å, so a short one may have no points but its ends and its top. No frequencies were calculated. Each energy is a single point on 36 k-points, with a search for lower electronic states, extrapolated from a smearing of 0.15 eV. There the program solves a few k-points and interpolates to the rest, and the search's trials take a coarser mesh. The other methods are such single points on r²SCAN's deciding structures, on 36 k-points, scaled to their own volume of Ru: PBEsol (360 eV, lengths × 0.9954) and RPBE (360 eV, lengths × 1.0116). Lengths, charges and moments are r²SCAN's. A route is a chain of hops that carries Mg on without end, at least partly along the named direction, and its migration barrier is its highest point over that defect's lowest form. A guest and its vacancy or extra atom travel together, within about half the cell's width, so routes on which they part are left out. Each activation energy counts from the lowest state in its own cell, so where the boundary binds the mover it can have a higher one than the crystal and still carry more. An activation energy adds the cost of forming that defect from the lowest state of Mg in the same cell, with the host's atoms taken from or given to the perfect crystal.", "known_errors": "In random cases without a gap, a second search, twice as hard and on another potential, changed the easiest direction's value by 0.03 eV on average (2% of the mean value), and by over 0.1 eV in 4 of 32, and the other direction's by 0.02 eV on average (1% of the mean value), and by over 0.1 eV in 3 of 32. In tests, mostly of metals' grain boundaries, a new search in a cell of about twice the area changed the easiest direction's value by 0.15 eV on average (8% of the mean value), and by over 0.1 eV in 7 of 12, and the other direction's by 0.13 eV on average (6% of the mean value), and by over 0.1 eV in 3 of 11. One ordered boundary or interface at 0 K isn't a real one, which is more disordered and has many routes.", "lab_check": "This sort missed its lab check, of activation energies in metals. Differences between guests in one metal were off by 0.41 eV, or 148% of their measured size. Differences between metals' self-diffusion were off by 0.50 eV, or 54% of their measured size. Most guests' measurements are of the triple product, which includes segregation, and were compared with the route's top over the guest in the perfect crystal. The median of three of our higher-energy boundaries stood for a polycrystal. Each was taken in its easiest direction, though a real polycrystal needs the harder ones too.", "clean_boundary": {"method": "r²SCAN", "crystal": "hcp", "disorientation_deg": 84.59, "energy_J_m2": 0.97, "excess_volume_A": 0.09, "work_of_separation_J_m2": 5.69, "roomiest_hole_radius_A": 1.89, "roomiest_hole_radius_in_the_bulk_A": 1.89, "repeat_in_coincidence_cells": 1, "found_by": "A search of 2,447 trials on interatomic potentials, ranked by the learned PET-MAD, varied the grains' slide, the boundary's number of atoms and its repeat, at the crystal's composition. r²SCAN relaxed the lowest candidates, and this is the lowest of those that ended soundly, or the simplest that ties with it."}, "doubts": ["Some of these results are doubtful; see the notes after them."], "in_the_perfect_crystal": [{"defect": "Mg on a site", "searched": {"PET-MAD": {"starts": 5, "forms": 1}, "r²SCAN": {"forms": 1}}, "forms": [{"form": "A", "Mg": {"neighbours_A": {"Ru": [2.69, 2.69, 2.69, 2.69, 2.69, 2.69, 2.74, 2.74, 2.74, 2.74, 2.74, 2.74]}, "next_atom_beyond_those_A": 3.77, "Voronoi_volume_A3": 14.1, "from_the_nearest_Ru_site_A": 0.0, "Bader_charge_e": 1.6}, "over_the_lowest_form_eV": {"r²SCAN": 0.0}}], "lowest_form_over_the_lowest_state_of_Mg_here_eV": {"r²SCAN": 0.0, "PBEsol": 0.0, "RPBE": 0.0}}, {"defect": "Mg in place of Ru, with one Ru vacancy", "searched": {"PET-MAD": {"starts": 40, "forms": 9, "paths": 32}, "r²SCAN": {"forms": 5, "paths": 3, "further_tops_looked_at": 1}}, "forms": [{"form": "A", "Mg": {"neighbours_A": {"Ru": [2.64, 2.65, 2.68, 2.68, 2.73, 2.73, 2.73, 2.78, 2.79, 2.8, 2.81]}, "next_atom_beyond_those_A": 3.66, "Voronoi_volume_A3": 15.7, "from_the_nearest_Ru_site_A": 0.15, "Bader_charge_e": 1.59}, "emptiest_Ru_site_before_it_was_emptied": {"neighbours_A": {"Ru": [2.64, 2.64, 2.64, 2.64, 2.64, 2.64, 2.7, 2.7, 2.7, 2.7, 2.7, 2.7]}, "next_atom_beyond_those_A": 3.78, "Voronoi_volume_A3": 13.5}, "nearest_atom_to_that_site_now_A": 2.5, "Mg_to_that_A": 2.5, "over_the_lowest_form_eV": {"r²SCAN": 0.0}}, {"form": "B", "Mg": {"neighbours_A": {"Ru": [2.66, 2.66, 2.68, 2.68, 2.69, 2.72, 2.74, 2.74, 2.78, 2.79, 2.87]}, "next_atom_beyond_those_A": 3.66, "Voronoi_volume_A3": 15.6, "from_the_nearest_Ru_site_A": 0.12, "Bader_charge_e": 1.58}, "emptiest_Ru_site_before_it_was_emptied": {"neighbours_A": {"Ru": [2.64, 2.64, 2.64, 2.64, 2.64, 2.64, 2.7, 2.7, 2.7, 2.7, 2.7, 2.7]}, "next_atom_beyond_those_A": 3.78, "Voronoi_volume_A3": 13.5}, "nearest_atom_to_that_site_now_A": 2.59, "Mg_to_that_A": 2.59, "over_the_lowest_form_eV": {"r²SCAN": 0.07}}, {"form": "C", "Mg": {"neighbours_A": {"Ru": [2.69, 2.69, 2.69, 2.69, 2.69, 2.69, 2.73, 2.74, 2.74, 2.74, 2.74, 2.75]}, "next_atom_beyond_those_A": 3.76, "Voronoi_volume_A3": 14.1, "from_the_nearest_Ru_site_A": 0.0, "Bader_charge_e": 1.59}, "emptiest_Ru_site_before_it_was_emptied": {"neighbours_A": {"Ru": [2.64, 2.64, 2.64, 2.64, 2.64, 2.64, 2.7, 2.7, 2.7, 2.7, 2.7, 2.7]}, "next_atom_beyond_those_A": 3.78, "Voronoi_volume_A3": 13.5}, "nearest_atom_to_that_site_now_A": 2.61, "Mg_to_that_A": 4.68, "over_the_lowest_form_eV": {"r²SCAN": 0.22}}], "lowest_form_over_the_lowest_state_of_Mg_here_eV": {"r²SCAN": 2.55, "PBEsol": 2.73, "RPBE": 2.38}, "main_hops": [{"hop": 1, "between_forms": ["B", "B"], "atoms_that_move_A": [["Mg", 2.47]], "Mg_at_the_top": {"neighbours_A": {"Ru": [2.43, 2.48, 2.49, 2.56, 2.89, 2.89, 2.89, 2.89]}, "next_atom_beyond_those_A": 3.48, "Voronoi_volume_A3": 17.4, "Bader_charge_e": 1.58}, "top_over_its_two_ends_eV": {"r²SCAN": [0.76, 0.76]}, "top_over_the_lowest_form_eV": {"r²SCAN": 0.83}}, {"hop": 2, "between_forms": ["B", "B"], "atoms_that_move_A": [["Ru", 2.77]], "Ru_at_the_top": {"neighbours_A": {"Ru": [2.37, 2.45, 2.45, 2.82, 2.82, 2.82, 2.82], "Mg": [2.58]}, "next_atom_beyond_those_A": 3.48, "Voronoi_volume_A3": 16.9, "Bader_charge_e": -0.11}, "top_over_its_two_ends_eV": {"r²SCAN": [2.22, 2.22]}, "top_over_the_lowest_form_eV": {"r²SCAN": 2.3}}, {"hop": 3, "between_forms": ["B", "C"], "atoms_that_move_A": [["Ru", 2.62]], "Ru_at_the_top": {"neighbours_A": {"Ru": [2.4, 2.44, 2.44, 2.53, 2.81, 2.81, 2.83, 2.83]}, "next_atom_beyond_those_A": 3.47, "Voronoi_volume_A3": 16.8, "Bader_charge_e": 0.06}, "top_over_its_two_ends_eV": {"r²SCAN": [2.27, 2.12]}, "top_over_the_lowest_form_eV": {"r²SCAN": 2.34}}], "lowest_route_in_any_direction": {"hops_in_a_repeat": 5, "repeat_A": 2.7, "highest_hop": 3, "migration_barrier_eV": {"r²SCAN": 2.34, "PBEsol": 2.43, "RPBE": 2.16}}}, {"defect": "Mg as an interstitial, or on a site beside an interstitial Ru atom", "not_calculated": "The learned potential put this defect's forms, and any routes that it found, over 1 eV above another's."}], "at_the_boundary": [{"defect": "Mg on a site", "searched": {"PET-MAD": {"starts": 22, "forms": 6}, "r²SCAN": {"forms": 1}}, "forms": [{"form": "A", "Mg": {"height_A": 0.0, "neighbours_A": {"Ru": [2.63, 2.73, 2.73, 2.75, 2.75, 2.75, 2.76, 2.96, 2.96, 2.96, 2.96, 2.98, 2.98]}, "next_atom_beyond_those_A": 3.72, "Voronoi_volume_A3": 15.6, "from_the_nearest_Ru_site_A": 0.01, "Bader_charge_e": 1.6}, "over_the_lowest_form_eV": {"r²SCAN": 0.0}}], "lowest_form_over_the_lowest_state_of_Mg_here_eV": {"r²SCAN": 0.0, "PBEsol": 0.0, "RPBE": 0.0}}, {"defect": "Mg in place of Ru, with one Ru vacancy", "searched": {"PET-MAD": {"starts": 122, "forms": 98, "paths": 337}, "r²SCAN": {"forms": 15, "paths": 16, "further_tops_looked_at": 15}}, "forms": [{"form": "A", "Mg": {"height_A": 0.0, "neighbours_A": {"Ru": [2.72, 2.72, 2.8, 2.8, 2.8, 2.8, 2.86, 2.86, 2.86, 2.86, 2.97, 2.97]}, "next_atom_beyond_those_A": 3.62, "Voronoi_volume_A3": 16.4, "from_the_nearest_Ru_site_A": 0.19, "Bader_charge_e": 1.59}, "emptiest_Ru_site_before_it_was_emptied": {"height_A": 0.0, "neighbours_A": {"Ru": [2.53, 2.53, 2.53, 2.53, 2.59, 2.64, 2.64, 2.64, 2.64, 2.7, 2.7]}, "next_atom_beyond_those_A": 3.55, "Voronoi_volume_A3": 12.9}, "nearest_atom_to_that_site_now_A": 2.4, "Mg_to_that_A": 2.4, "over_the_lowest_form_eV": {"r²SCAN": 0.0}}, {"form": "B", "Mg": {"height_A": 0.0, "neighbours_A": {"Ru": [2.54, 2.54, 2.59, 2.59, 2.6, 2.6, 2.65, 2.65, 2.7, 2.83]}, "next_atom_beyond_those_A": 3.46, "Voronoi_volume_A3": 14.0, "from_the_nearest_Ru_site_A": 0.09, "Bader_charge_e": 1.57}, "emptiest_Ru_site_before_it_was_emptied": {"height_A": 0.0, "neighbours_A": {"Ru": [2.53, 2.53, 2.53, 2.53, 2.59, 2.64, 2.64, 2.64, 2.64, 2.7, 2.7]}, "next_atom_beyond_those_A": 3.55, "Voronoi_volume_A3": 12.9}, "nearest_atom_to_that_site_now_A": 2.41, "Mg_to_that_A": 2.65, "over_the_lowest_form_eV": {"r²SCAN": 0.59}}, {"form": "C", "Mg": {"height_A": 1.26, "neighbours_A": {"Ru": [2.64, 2.64, 2.68, 2.69, 2.71, 2.73, 2.75, 2.77, 2.81, 2.81, 2.81]}, "next_atom_beyond_those_A": 3.65, "Voronoi_volume_A3": 15.4, "from_the_nearest_Ru_site_A": 0.08, "Bader_charge_e": 1.59}, "emptiest_Ru_site_before_it_was_emptied": {"height_A": 0.0, "neighbours_A": {"Ru": [2.53, 2.53, 2.53, 2.53, 2.59, 2.64, 2.64, 2.64, 2.64, 2.7, 2.7]}, "next_atom_beyond_those_A": 3.55, "Voronoi_volume_A3": 12.9}, "nearest_atom_to_that_site_now_A": 2.39, "Mg_to_that_A": 2.57, "over_the_lowest_form_eV": {"r²SCAN": 0.69}}, {"form": "D", "Mg": {"height_A": 0.29, "neighbours_A": {"Ru": [2.49, 2.58, 2.62, 2.63, 2.64, 2.69, 2.75, 2.78, 2.9, 2.91]}, "next_atom_beyond_those_A": 3.25, "Voronoi_volume_A3": 15.9, "from_the_nearest_Ru_site_A": 0.34, "Bader_charge_e": 1.58}, "emptiest_Ru_site_before_it_was_emptied": {"height_A": 1.95, "neighbours_A": {"Ru": [2.53, 2.53, 2.59, 2.6, 2.6, 2.67, 2.67, 2.7, 2.7, 2.81, 2.93, 2.93]}, "next_atom_beyond_those_A": 3.66, "Voronoi_volume_A3": 13.6}, "nearest_atom_to_that_site_now_A": 2.2, "Mg_to_that_A": 2.2, "over_the_lowest_form_eV": {"r²SCAN": 1.08}}, {"form": "E", "Mg": {"height_A": 1.94, "neighbours_A": {"Ru": [2.5, 2.58, 2.58, 2.6, 2.63, 2.75, 2.78, 2.8, 2.93, 2.95, 3.01]}, "next_atom_beyond_those_A": 3.43, "Voronoi_volume_A3": 15.1, "from_the_nearest_Ru_site_A": 0.13, "Bader_charge_e": 1.57}, "emptiest_Ru_site_before_it_was_emptied": {"height_A": 1.95, "neighbours_A": {"Ru": [2.53, 2.53, 2.59, 2.6, 2.6, 2.67, 2.67, 2.7, 2.7, 2.81, 2.93, 2.93]}, "next_atom_beyond_those_A": 3.66, "Voronoi_volume_A3": 13.6}, "nearest_atom_to_that_site_now_A": 2.4, "Mg_to_that_A": 2.68, "over_the_lowest_form_eV": {"r²SCAN": 1.15}}, {"form": "F", "Mg": {"height_A": 0.24, "neighbours_A": {"Ru": [2.63, 2.63, 2.65, 2.65, 2.7, 2.7, 2.7, 2.73, 2.73, 2.74, 2.74, 3.02]}, "next_atom_beyond_those_A": 3.74, "Voronoi_volume_A3": 14.1, "from_the_nearest_Ru_site_A": 0.34, "Bader_charge_e": 1.59}, "emptiest_Ru_site_before_it_was_emptied": {"height_A": 2.92, "neighbours_A": {"Ru": [2.6, 2.6, 2.63, 2.63, 2.63, 2.65, 2.65, 2.7, 2.7, 2.74, 2.74, 2.94]}, "next_atom_beyond_those_A": 3.77, "Voronoi_volume_A3": 13.6}, "nearest_atom_to_that_site_now_A": 2.25, "Mg_to_that_A": 4.11, "over_the_lowest_form_eV": {"r²SCAN": 1.29}}, {"form": "G", "Mg": {"height_A": 0.03, "neighbours_A": {"Ru": [2.55, 2.58, 2.58, 2.58, 2.61, 2.61, 2.64, 2.65, 2.68, 2.75, 2.8]}, "next_atom_beyond_those_A": 3.43, "Voronoi_volume_A3": 13.4, "from_the_nearest_Ru_site_A": 0.11, "Bader_charge_e": 1.58}, "emptiest_Ru_site_before_it_was_emptied": {"height_A": 1.31, "neighbours_A": {"Ru": [2.62, 2.64, 2.64, 2.65, 2.65, 2.67, 2.67, 2.7, 2.7, 2.71, 2.71, 2.81]}, "next_atom_beyond_those_A": 3.66, "Voronoi_volume_A3": 13.6}, "nearest_atom_to_that_site_now_A": 2.45, "Mg_to_that_A": 4.6, "over_the_lowest_form_eV": {"r²SCAN": 1.41}}, {"form": "H", "Mg": {"height_A": 0.19, "neighbours_A": {"Ru": [2.54, 2.54, 2.56, 2.6, 2.64, 2.64, 2.68, 2.77, 2.85, 2.88]}, "next_atom_beyond_those_A": 3.22, "Voronoi_volume_A3": 15.3, "from_the_nearest_Ru_site_A": 0.38, "Bader_charge_e": 1.58}, "emptiest_Ru_site_before_it_was_emptied": {"height_A": 1.31, "neighbours_A": {"Ru": [2.62, 2.64, 2.64, 2.65, 2.65, 2.67, 2.67, 2.7, 2.7, 2.71, 2.71, 2.81]}, "next_atom_beyond_those_A": 3.66, "Voronoi_volume_A3": 13.6}, "nearest_atom_to_that_site_now_A": 2.27, "Mg_to_that_A": 2.27, "over_the_lowest_form_eV": {"r²SCAN": 1.46}}], "lowest_form_over_the_lowest_state_of_Mg_here_eV": {"r²SCAN": 1.13, "PBEsol": 1.26, "RPBE": 1.08}, "main_hops": [{"hop": 1, "between_forms": ["C", "H"], "atoms_that_move_A": [["Mg", 2.2]], "Mg_at_the_top": {"height_A": 0.62, "neighbours_A": {"Ru": [2.41, 2.49, 2.5, 2.55]}, "next_atom_beyond_those_A": 2.81, "Voronoi_volume_A3": 16.6, "Bader_charge_e": 1.58}, "top_over_its_two_ends_eV": {"r²SCAN": [0.98, 0.21]}, "top_over_the_lowest_form_eV": {"r²SCAN": 1.67}}, {"hop": 2, "between_forms": ["E", "E"], "atoms_that_move_A": [["Mg", 2.65]], "Mg_at_the_top": {"height_A": 2.04, "neighbours_A": {"Ru": [2.36, 2.38, 2.45]}, "next_atom_beyond_those_A": 2.79, "Voronoi_volume_A3": 17.6, "Bader_charge_e": 1.56}, "top_over_its_two_ends_eV": {"r²SCAN": [1.18, 1.18]}, "top_over_the_lowest_form_eV": {"r²SCAN": 2.33}}, {"hop": 3, "between_forms": ["B", "D"], "atoms_that_move_A": [["Ru", 2.45]], "Ru_at_the_top": {"height_A": 0.92, "neighbours_A": {"Ru": [2.36, 2.52, 2.54], "Mg": [2.45]}, "next_atom_beyond_those_A": 2.83, "Voronoi_volume_A3": 16.7, "Bader_charge_e": -0.17}, "top_over_its_two_ends_eV": {"r²SCAN": [1.96, 1.47]}, "top_over_the_lowest_form_eV": {"r²SCAN": 2.55}}, {"hop": 4, "between_forms": ["E", "one that isn't listed"], "atoms_that_move_A": [["Ru", 2.39]], "Ru_at_the_top": {"height_A": 0.89, "neighbours_A": {"Ru": [2.4, 2.52, 2.53], "Mg": [2.43]}, "next_atom_beyond_those_A": 2.85, "Voronoi_volume_A3": 16.8, "Bader_charge_e": -0.23, "moment_muB": 0.4}, "top_over_the_lowest_form_eV": {"r²SCAN": 2.57}}, {"hop": 5, "between_forms": ["one that isn't listed", "G"], "atoms_that_move_A": [["Ru", 2.73]], "Ru_at_the_top": {"height_A": 0.79, "neighbours_A": {"Ru": [2.44, 2.46, 2.52, 2.57, 2.85, 2.87, 2.93, 3.03]}, "next_atom_beyond_those_A": 3.4, "Voronoi_volume_A3": 17.6, "Bader_charge_e": 0.06, "moment_muB": 0.89}, "top_over_the_lowest_form_eV": {"r²SCAN": 2.92}}, {"hop": 6, "between_forms": ["C", "one that isn't listed"], "atoms_that_move_A": [["Ru", 2.45]], "Ru_at_the_top": {"height_A": 0.63, "neighbours_A": {"Ru": [2.38, 2.4, 2.49, 2.5]}, "next_atom_beyond_those_A": 2.81, "Voronoi_volume_A3": 16.2, "Bader_charge_e": -0.04}, "top_over_the_lowest_form_eV": {"r²SCAN": 2.99}}, {"hop": 7, "between_forms": ["F", "G"], "atoms_that_move_A": [["Ru", 2.31]], "Ru_at_the_top": {"height_A": 2.04, "neighbours_A": {"Ru": [2.44, 2.45, 2.54, 2.55, 2.58]}, "next_atom_beyond_those_A": 2.85, "Voronoi_volume_A3": 16.7, "Bader_charge_e": 0.05}, "top_over_its_two_ends_eV": {"r²SCAN": [1.73, 1.6]}, "top_over_the_lowest_form_eV": {"r²SCAN": 3.01}}, {"hop": 8, "between_forms": ["one that isn't listed", "one that isn't listed"], "atoms_that_move_A": [["Ru", 2.62]], "Ru_at_the_top": {"height_A": 0.8, "neighbours_A": {"Ru": [2.43, 2.45, 2.57, 2.59, 2.8, 2.85, 2.95], "Mg": [3.0]}, "next_atom_beyond_those_A": 3.43, "Voronoi_volume_A3": 17.7, "Bader_charge_e": 0.01, "moment_muB": 0.97}, "top_over_the_lowest_form_eV": {"r²SCAN": 3.03}}], "lowest_route_along_[1-210]": {"hops_in_a_repeat": 8, "repeat_A": {"[1-210]": 2.7, "[10-1-1]": 0.0}, "highest_hop": 4, "migration_barrier_eV": {"r²SCAN": 2.57, "PBEsol": 2.64, "RPBE": 2.43}}, "lowest_route_along_[10-1-1]": {"hops_in_a_repeat": 14, "repeat_A": {"[1-210]": 0.0, "[10-1-1]": 6.33}, "highest_hop": 8, "migration_barrier_eV": {"r²SCAN": 3.03, "PBEsol": 3.22, "RPBE": 2.88}}}, {"defect": "Mg as an interstitial, or on a site beside an interstitial Ru atom", "searched": {"PET-MAD": {"starts": 148, "forms": 49, "paths": 1090}, "r²SCAN": {"forms": 14, "paths": 12, "further_tops_looked_at": 25}}, "forms": [{"form": "A", "Mg": {"height_A": 1.35, "neighbours_A": {"Ru": [2.7, 2.71, 2.74, 2.74, 2.76, 2.77, 2.77, 2.77, 2.83, 2.83, 2.84, 2.88, 2.89]}, "next_atom_beyond_those_A": 3.59, "Voronoi_volume_A3": 15.1, "from_the_nearest_Ru_site_A": 0.06, "Bader_charge_e": 1.6}, "Ru_atom_farthest_off_a_site": {"height_A": 0.62, "neighbours_A": {"Ru": [2.27, 2.27, 2.33, 2.47]}, "next_atom_beyond_those_A": 2.78, "Voronoi_volume_A3": 13.2, "from_the_nearest_Ru_site_A": 1.5}, "Mg_to_that_A": 2.84, "host_atoms_well_off_their_sites": 3, "over_the_lowest_form_eV": {"r²SCAN": 0.0}}, {"form": "B", "Mg": {"height_A": 1.04, "neighbours_A": {"Ru": [2.25, 2.27, 2.31, 2.37, 2.48, 2.54]}, "next_atom_beyond_those_A": 2.94, "Voronoi_volume_A3": 12.8, "from_the_nearest_Ru_site_A": 1.64, "Bader_charge_e": 1.53}, "over_the_lowest_form_eV": {"r²SCAN": 0.8}}, {"form": "C", "Mg": {"height_A": 1.04, "neighbours_A": {"Ru": [2.47, 2.59, 2.59, 2.61, 2.66, 2.67, 2.67, 2.68, 2.72, 2.73, 2.8, 3.14]}, "next_atom_beyond_those_A": 3.61, "Voronoi_volume_A3": 13.5, "from_the_nearest_Ru_site_A": 0.52, "Bader_charge_e": 1.58}, "Ru_atom_farthest_off_a_site": {"height_A": 3.75, "neighbours_A": {"Ru": [2.27, 2.28, 2.33, 2.48, 2.62, 2.67, 2.71, 2.76]}, "next_atom_beyond_those_A": 2.87, "Voronoi_volume_A3": 12.9, "from_the_nearest_Ru_site_A": 1.32}, "Mg_to_that_A": 4.05, "host_atoms_well_off_their_sites": 3, "over_the_lowest_form_eV": {"r²SCAN": 0.93}}], "lowest_form_over_the_lowest_state_of_Mg_here_eV": {"r²SCAN": 3.67, "PBEsol": 4.02, "RPBE": 3.47}, "main_hops": [{"hop": 1, "between_forms": ["B", "B"], "atoms_that_move_A": [["Mg", 2.53]], "Mg_at_the_top": {"height_A": 1.18, "neighbours_A": {"Ru": [2.14, 2.21, 2.44, 2.44, 2.54, 2.55]}, "next_atom_beyond_those_A": 2.73, "Voronoi_volume_A3": 12.3, "Bader_charge_e": 1.54}, "top_over_its_two_ends_eV": {"r²SCAN": [0.43, 0.43]}, "top_over_the_lowest_form_eV": {"r²SCAN": 1.22}}, {"hop": 2, "between_forms": ["B", "C"], "atoms_that_move_A": [["Ru", 1.69], ["Mg", 1.59], ["Ru", 1.28], ["Ru", 1.18], ["Ru", 1.12]], "Mg_at_the_top": {"height_A": 0.95, "neighbours_A": {"Ru": [2.23, 2.33, 2.33, 2.54, 2.59, 2.59, 2.67, 2.8, 2.8]}, "next_atom_beyond_those_A": 3.31, "Voronoi_volume_A3": 12.7, "Bader_charge_e": 1.55}, "top_over_its_two_ends_eV": {"r²SCAN": [0.92, 0.79]}, "top_over_the_lowest_form_eV": {"r²SCAN": 1.72}}], "lowest_route_along_[1-210]": {"hops_in_a_repeat": 1, "repeat_A": {"[1-210]": 2.7, "[10-1-1]": 0.0}, "highest_hop": 1, "migration_barrier_eV": {"r²SCAN": 1.22, "PBEsol": 1.07, "RPBE": 1.27}}, "lowest_route_along_[10-1-1]": {"highest_hop": 2, "migration_barrier_eV": {"r²SCAN": 1.72, "PBEsol": 1.63, "RPBE": 1.7}}}], "result": {"in the perfect crystal": {"carried_in_r²SCAN_by": "Mg in place of Ru, with one Ru vacancy", "activation_energy_eV": {"r²SCAN": 4.9, "PBEsol": 5.16, "RPBE": 4.54}}, "along [1-210]": {"carried_in_r²SCAN_by": "Mg in place of Ru, with one Ru vacancy", "activation_energy_eV": {"r²SCAN": 3.71, "PBEsol": 3.9, "RPBE": 3.52}}, "along [10-1-1]": {"carried_in_r²SCAN_by": "Mg in place of Ru, with one Ru vacancy", "activation_energy_eV": {"r²SCAN": 4.17, "PBEsol": 4.49, "RPBE": 3.96}}, "easiest_top_over_the_lowest_state_in_the_perfect_crystal_eV": {"r²SCAN": 3.12, "PBEsol": 3.28, "RPBE": 2.94}, "easiest_direction_less_the_perfect_crystal_eV": {"r²SCAN": -1.19, "PBEsol": -1.26, "RPBE": -1.02}, "with_the_segregation_energy_counted": {"about": "That difference plus the segregation energy is the change in the activation energy of the flux of Mg, while it's dilute and in equilibrium with the perfect crystal. A strongly bound one soon fills its sites, and then gains less.", "easiest_direction_less_the_perfect_crystal_eV": {"r²SCAN": -1.78, "PBEsol": -1.88, "RPBE": -1.6}, "agreement": "The methods agree on the sign. In r²SCAN, PBEsol and RPBE that flux has a lower activation energy along the boundary. They span 0.28 eV, or 15% of the largest."}, "log10_rates": {"about": "The common logarithm of (kT/h) exp(−E/kT), per second, with that activation energy as E. The prefactor is assumed, and entropies and correlation are left out, so it may be off by a few powers of ten.", "at_100_C": {"easiest direction": {"r²SCAN": -37.2, "PBEsol": -39.8, "RPBE": -34.7, "spread": 5.1}, "perfect crystal": {"r²SCAN": -53.3, "PBEsol": -56.8, "RPBE": -48.4, "spread": 8.4}}, "at_400_C": {"easiest direction": {"r²SCAN": -14.6, "PBEsol": -16.1, "RPBE": -13.2, "spread": 2.9}, "perfect crystal": {"r²SCAN": -23.5, "PBEsol": -25.5, "RPBE": -20.8, "spread": 4.7}}}}, "structures": {"of": "Mg in place of Ru, with one Ru vacancy, at the boundary, relaxed in r²SCAN", "cell_A": [[5.4082, 6.3328, 0.0], [-5.4082, 6.3328, 0.0], [0.0, 0.0, 25.3881]], "boundary_at_z_A": 12.69, "symbols": "Ru Ru Ru Ru Ru Ru Ru Ru Ru Ru Ru Ru Ru Ru Ru Ru Ru Ru Ru Ru Ru Ru Ru Ru Ru Ru Ru Ru Ru Ru Ru Ru Ru Ru Ru Ru Ru Ru Ru Ru Ru Ru Ru Ru Ru Ru Ru Ru Ru Ru Ru Ru Ru Ru Ru Ru Ru Ru Ru Ru Ru Ru Ru Ru Ru Ru Ru Ru Ru Ru Ru Ru Ru Ru Ru Ru Ru Ru Ru Ru Ru Ru Ru Ru Ru Ru Ru Ru Ru Ru Ru Ru Ru Ru Ru Ru Ru Ru Ru Ru Ru Ru Ru Ru Ru Ru Ru Ru Ru Ru Ru Ru Ru Ru Ru Ru Ru Ru Ru Ru Ru Ru Ru Ru Ru Ru Mg", "lowest_form_A": [[-2.7, 10.18, 0.0], [-2.7, 7.59, 0.0], [-1.35, 12.03, 1.31], [-1.35, 9.3, 1.95], [-1.35, 9.3, 23.44], [-1.35, 12.03, 24.08], [0.0, 3.85, 0.0], [0.0, 1.26, 0.0], [1.35, 5.7, 1.31], [1.35, 2.97, 1.95], [1.35, 2.97, 23.44], [1.35, 5.7, 24.08], [0.0, 10.18, 0.0], [0.0, 7.59, 0.0], [1.35, 12.03, 1.31], [1.35, 9.3, 1.95], [1.35, 9.3, 23.44], [1.35, 12.03, 24.08], [2.7, 10.18, 0.0], [2.7, 7.59, 0.0], [4.06, 12.03, 1.31], [4.06, 9.3, 1.95], [4.06, 9.3, 23.44], [4.06, 12.03, 24.08], [-2.7, 7.3, 2.93], [-2.7, 11.05, 3.45], [-1.35, 9.06, 4.54], [-1.35, 6.48, 5.03], [-2.7, 10.78, 6.1], [-2.7, 8.19, 6.64], [-1.34, 12.52, 7.68], [-1.35, 9.93, 8.19], [-2.7, 7.93, 9.29], [-2.7, 11.69, 9.76], [-1.39, 9.65, 10.78], [-1.37, 7.0, 11.39], [-1.37, 7.0, 14.0], [-1.39, 9.65, 14.6], [-2.7, 11.69, 15.63], [-2.7, 7.93, 16.1], [-1.35, 9.93, 17.2], [-1.34, 12.52, 17.71], [-2.7, 8.19, 18.75], [-2.7, 10.78, 19.28], [-1.35, 6.48, 20.36], [-1.35, 9.06, 20.85], [-2.7, 11.05, 21.94], [-2.7, 7.3, 22.45], [0.0, 0.97, 2.93], [0.0, 4.72, 3.45], [1.35, 2.73, 4.54], [1.35, 0.14, 5.03], [0.0, 4.46, 6.09], [0.0, 1.86, 6.64], [1.34, 6.19, 7.68], [1.35, 3.6, 8.19], [0.01, 1.6, 9.27], [0.0, 5.35, 9.83], [1.39, 3.32, 10.78], [1.37, 0.67, 11.39], [-0.01, 2.49, 12.7], [-0.0, 5.06, 12.69], [1.37, 0.66, 14.0], [1.4, 3.32, 14.6], [0.0, 5.35, 15.56], [0.01, 1.6, 16.12], [1.35, 3.6, 17.2], [1.35, 6.19, 17.71], [0.0, 1.86, 18.75], [0.0, 4.46, 19.3], [1.35, 0.14, 20.36], [1.35, 2.73, 20.85], [0.0, 4.72, 21.94], [0.0, 0.97, 22.46], [0.0, 7.3, 2.93], [0.0, 11.05, 3.45], [1.35, 9.07, 4.53], [1.35, 6.48, 5.03], [0.0, 10.8, 6.09], [0.0, 8.19, 6.64], [1.35, 12.52, 7.68], [1.35, 9.93, 8.17], [-0.0, 7.93, 9.27], [-0.0, 11.68, 9.83], [1.36, 9.7, 10.74], [1.36, 7.02, 11.34], [0.02, 8.82, 12.7], [0.01, 11.4, 12.69], [1.36, 7.01, 14.04], [1.37, 9.7, 14.64], [0.0, 11.68, 15.56], [-0.0, 7.93, 16.12], [1.35, 9.92, 17.21], [1.35, 12.52, 17.71], [0.0, 8.19, 18.75], [0.0, 10.8, 19.3], [1.35, 6.48, 20.36], [1.35, 9.07, 20.86], [0.0, 11.05, 21.94], [0.0, 7.3, 22.46], [2.7, 7.3, 2.92], [2.7, 11.05, 3.45], [4.06, 9.07, 4.53], [4.06, 6.48, 5.03], [2.71, 10.79, 6.09], [2.71, 8.19, 6.63], [4.06, 12.52, 7.68], [4.06, 9.92, 8.17], [2.71, 7.91, 9.25], [2.71, 11.69, 9.79], [4.04, 9.7, 10.75], [4.06, 7.02, 11.34], [2.71, 8.82, 12.69], [2.71, 11.44, 12.69], [4.06, 7.01, 14.04], [4.04, 9.7, 14.64], [2.71, 11.69, 15.6], [2.71, 7.91, 16.14], [4.06, 9.92, 17.21], [4.06, 12.52, 17.71], [2.7, 8.19, 18.76], [2.7, 10.79, 19.3], [4.06, 6.48, 20.36], [4.06, 9.07, 20.86], [2.7, 11.05, 21.94], [2.7, 7.3, 22.46], [-2.7, 11.22, 12.69]], "top_of_the_easiest_route_A": [[-2.7, 10.18, 0.0], [-2.7, 7.59, 0.0], [-1.35, 12.03, 1.31], [-1.35, 9.3, 1.95], [-1.35, 9.3, 23.44], [-1.35, 12.03, 24.08], [0.0, 3.85, 0.0], [0.0, 1.26, 0.0], [1.35, 5.7, 1.31], [1.35, 2.97, 1.95], [1.35, 2.97, 23.44], [1.35, 5.7, 24.08], [0.0, 10.18, 0.0], [0.0, 7.59, 0.0], [1.35, 12.03, 1.31], [1.35, 9.3, 1.95], [1.35, 9.3, 23.44], [1.35, 12.03, 24.08], [2.7, 10.18, 0.0], [2.7, 7.59, 0.0], [4.06, 12.03, 1.31], [4.06, 9.3, 1.95], [4.06, 9.3, 23.44], [4.06, 12.03, 24.08], [-2.7, 7.31, 2.93], [-2.7, 11.06, 3.45], [-1.35, 9.07, 4.54], [-1.35, 6.47, 5.05], [-2.72, 10.8, 6.09], [-2.7, 8.21, 6.64], [-1.35, 12.52, 7.72], [-1.35, 9.96, 8.13], [-2.73, 7.94, 9.31], [-2.77, 11.66, 9.76], [-1.41, 7.01, 11.42], [-3.31, 9.24, 11.8], [-2.7, 11.44, 12.87], [-1.36, 6.97, 14.01], [-1.42, 9.63, 14.54], [-2.71, 11.65, 15.58], [-2.7, 7.93, 16.1], [-1.35, 9.92, 17.16], [-1.35, 12.51, 17.7], [-2.7, 8.19, 18.75], [-2.7, 10.78, 19.28], [-1.35, 6.47, 20.35], [-1.35, 9.06, 20.85], [-2.7, 11.05, 21.93], [-2.7, 7.3, 22.46], [-0.0, 0.98, 2.93], [0.0, 4.73, 3.45], [1.35, 2.73, 4.54], [1.36, 0.14, 5.04], [0.01, 4.46, 6.1], [0.0, 1.87, 6.64], [1.34, 6.18, 7.7], [1.36, 3.62, 8.22], [0.02, 1.65, 9.3], [0.02, 5.33, 9.82], [1.35, 0.51, 11.42], [-0.1, 2.45, 12.63], [0.01, 5.06, 12.72], [1.38, 0.68, 14.0], [1.38, 3.32, 14.53], [-0.01, 5.34, 15.58], [0.01, 1.59, 16.12], [1.35, 3.6, 17.18], [1.34, 6.18, 17.69], [0.0, 1.86, 18.76], [0.0, 4.46, 19.29], [1.35, 0.14, 20.35], [1.35, 2.73, 20.84], [0.0, 4.72, 21.93], [0.0, 0.97, 22.46], [0.0, 7.31, 2.93], [0.0, 11.06, 3.45], [1.36, 9.07, 4.54], [1.35, 6.47, 5.05], [0.01, 10.81, 6.07], [0.0, 8.2, 6.64], [1.38, 12.54, 7.67], [1.35, 9.92, 8.18], [0.03, 7.89, 9.27], [0.07, 11.75, 9.71], [1.43, 9.7, 10.74], [1.38, 6.89, 11.41], [0.05, 8.78, 12.7], [0.01, 11.4, 12.84], [1.35, 6.99, 14.02], [1.37, 9.68, 14.65], [0.0, 11.66, 15.57], [-0.0, 7.92, 16.12], [1.35, 9.92, 17.22], [1.35, 12.51, 17.71], [-0.0, 8.2, 18.76], [-0.0, 10.79, 19.29], [1.35, 6.47, 20.35], [1.35, 9.06, 20.85], [-0.0, 11.05, 21.94], [0.0, 7.3, 22.46], [2.7, 7.31, 2.93], [2.71, 11.06, 3.45], [4.06, 9.06, 4.55], [4.06, 6.48, 5.05], [2.7, 10.8, 6.09], [2.71, 8.2, 6.63], [4.06, 12.54, 7.71], [4.07, 9.92, 8.18], [2.7, 7.92, 9.27], [2.7, 11.7, 9.78], [4.03, 9.72, 10.73], [4.03, 6.86, 11.41], [2.67, 8.79, 12.69], [2.71, 11.39, 12.74], [4.07, 7.01, 14.03], [4.04, 9.67, 14.62], [2.7, 11.68, 15.6], [2.71, 7.92, 16.15], [4.06, 9.92, 17.21], [4.06, 12.51, 17.7], [2.7, 8.18, 18.76], [2.7, 10.79, 19.3], [4.06, 6.47, 20.35], [4.06, 9.06, 20.85], [2.7, 11.05, 21.93], [2.7, 7.3, 22.46], [-1.2, 9.82, 10.75]]}, "notes_on_the_results": {"doubts": ["For Mg as an interstitial, or on a site beside an interstitial Ru atom, at the boundary: its highest hop along [10-1-1] moves 5 atoms at once, by 6.9 Å in all, in a cell only 8.3 Å wide, so its barrier may depend on that width."]}, "run_times": ["search for forms and paths on the learned potential PET-MAD, 28 runs (95 to 129 atoms): 2 to 3,198 s each on 8 vCPUs (AMD EPYC, AMD EPYC 9755, Intel Xeon).", "search for forms and paths on the learned potential PET-MAD, 3 runs (127 to 129 atoms): 75 to 4,872 s each on 16 vCPUs (AMD EPYC, AMD EPYC 9755).", "force constants on the learned potential PET-MAD, from which DFT's optimiser starts, 22 runs (127 to 129 atoms): 40 to 277 s each on 8 vCPUs (AMD EPYC, AMD EPYC 9755, Intel Xeon).", "r²SCAN relaxations of forms, paths and saddles in the DFT code, 30 runs (127 to 129 atoms): 15 to 288 s each on one H100.", "r²SCAN single point, with a search for lower electronic states, in the DFT code, 22 runs (127 to 129 atoms): 41 to 72 s each on one H100.", "PBEsol stresses of the perfect crystal, for its lattice, in the DFT code (2 atoms): 13 s on 16 vCPUs (AMD EPYC).", "PBEsol single point, with a search for lower electronic states, in the DFT code, 9 runs (127 to 129 atoms): 20 to 44 s each on one H100.", "RPBE stresses of the perfect crystal, for its lattice, in the DFT code (2 atoms): 13 s on 16 vCPUs (AMD EPYC).", "RPBE single point, with a search for lower electronic states, in the DFT code, 9 runs (127 to 129 atoms): 21 to 27 s each on one H100.", "r²SCAN single point, with a search for lower electronic states, in the DFT code (128 atoms): 682 s on 16 vCPUs (AMD EPYC).", "PBEsol single point, with a search for lower electronic states, in the DFT code (128 atoms): 284 s on 16 vCPUs (AMD EPYC).", "RPBE single point, with a search for lower electronic states, in the DFT code (128 atoms): 331 s on 16 vCPUs (AMD EPYC).", "r²SCAN relaxations of forms, paths and saddles in the DFT code, 8 runs (95 to 96 atoms): 200 to 786 s each on 8 vCPUs (AMD EPYC, AMD EPYC 9755).", "r²SCAN single point, with a search for lower electronic states, in the DFT code, 8 runs (95 to 96 atoms): 676 to 1,234 s each on 8 vCPUs (AMD EPYC, AMD EPYC 9755).", "PBEsol single point, with a search for lower electronic states, in the DFT code, 5 runs (95 to 96 atoms): 238 to 460 s each on 8 vCPUs (AMD EPYC, Intel Xeon).", "RPBE single point, with a search for lower electronic states, in the DFT code, 5 runs (95 to 96 atoms): 251 to 558 s each on 8 vCPUs (AMD EPYC, AMD EPYC 9755, Intel Xeon)."]}